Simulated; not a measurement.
{"title": "Ordered monolayers of R–SH (R = octadecyl) on bare Al(111)", "method": "Plane-wave PAW DFT in VASP 6.6.1, at 0 K with no vibrations. rev-vdW-DF2 relaxed the structures, and r²SCAN+rVV10, optB88-vdW and BEEF-vdW are single points on those. The three vdW-DFs use VASP's recommended PAW datasets at 500 eV, and r²SCAN+rVV10 harder ones at 600 eV. The single points have real-space projectors, a dipole correction and on a metal a finer mesh of k-points than the relaxations. Smearing is Gaussian, of 0.15 eV on a metal and otherwise 0.03, and energies are extrapolated to none. At each density, rigid molecules with extended chains were packed from random starts, the learned potential PET-MAD-S with D3 relaxed and varied the best of those, and DFT relaxed the lowest few. The free molecule is the lowest of up to four conformers, with its chain extended.", "known_errors": "This kind of calculation missed our marks against measured monolayers, each of which was compared at its measured density, or else at the one with the lowest energy per molecule. For 33 layers the change of work function was off by 0.5 to 0.6 eV (69 to 87%, by the functional), mostly too negative, which is about as poor as guessing one value. Only 8 of those were measured from a clean face, and there rev-vdW-DF2 was off by 0.4 eV (56%). The tilts of 22 were off by 23° (109%), mostly too large. The thicknesses of 13 were off by 18%, and the densities of 18 by 19%, both mostly too small. The energies are unchecked. A second, harder search of 55 random layers found a packing over 0.1 eV lower for 3 of them, by up to 0.3 eV (16%). It moved their changes of work function, which depend strongly on the packing, by about 0.14 eV (12%) on average, and by up to 1.6 eV. Finer k-points moved 16 layers' energies by at most 0.02 eV (0.3% on average). The layer is a perfect crystal with at most three molecules in its cell, on a flat face. So small a cell can space the heads unevenly, which overstates a layer's crowding. A real layer has disordered chains, domains and pinholes, and may rebuild the face, as thiolates do on Cu, Ag and Au by binding adatoms. The search started from the stated form of the head, with acidic protons free to move, so another form may be lower. No barrier to forming the layer, or to its falling apart, was calculated. The energies leave out the entropy that a gas loses on binding, and any solvent, so they don't by themselves say which density forms. ", "face": {"name": "bare Al(111)", "made": "The slab was cut from the bulk crystal, with 4 atomic layers. The lowest 2 are held at the bulk's places. It keeps the lattice constants of r²SCAN+rVV10, and was relaxed again in each layer's own cell.", "known_error": "This slab is thin: in single points with six more planes, three layers bound 0.05 to 0.14 eV (3 to 4%) more weakly, and their changes of work function were up to 0.1 eV (8%) more negative."}, "molecule": {"formula": "C₁₈H₃₈S", "smiles": "SCCCCCCCCCCCCCCCCCC", "R": "octadecyl"}, "equation": "R–SH → RS* + ½ H₂", "notation": "* marks what is on the face, and a negative energy is downhill from the clean face and the gas. A tilt is from the face's normal, and the thickness runs from the clean face's highest atom to each molecule's highest, both other than H, and is averaged over the cell's molecules. The change of work function is that of the vacuum level over the face, against that under the slab.", "layers": [{"molecules_per_nm²": 4.84, "area_per_molecule_Å²": 20.7, "molecules_in_the_cell": 1, "k_points": "10×10", "energy_of_the_equation_per_molecule_eV": {"rev-vdW-DF2": -2.58, "r²SCAN+rVV10": -2.53, "optB88-vdW": -3.25, "BEEF-vdW": -1.94}, "energy_per_area_in_rev-vdW-DF2_eV_per_nm²": -12.5, "change_of_work_function_eV": {"rev-vdW-DF2": -0.84, "r²SCAN+rVV10": -0.93, "optB88-vdW": -0.78, "BEEF-vdW": -0.76}, "work_function_of_the_clean_slab_eV": {"rev-vdW-DF2": 4.32, "r²SCAN+rVV10": 4.21, "optB88-vdW": 4.26, "BEEF-vdW": 4.32}, "tilt_of_each_tail_degrees": [35], "thickness_Å": 21.2, "gauche_bonds_within_the_cell's_tails": 0, "each_molecule's_bonds_to_the_face_Å": ["S–Al 2.45, S–Al 2.45"], "packings_relaxed_with_the_potential": 52, "DFT's_other_packings_above_it_eV_per_molecule": [0.0, 0.02]}, {"molecules_per_nm²": 4.15, "area_per_molecule_Å²": 24.1, "molecules_in_the_cell": 2, "k_points": "4×9", "energy_of_the_equation_per_molecule_eV": {"rev-vdW-DF2": -2.61, "r²SCAN+rVV10": -2.55, "optB88-vdW": -3.25, "BEEF-vdW": -2.17}, "energy_per_area_in_rev-vdW-DF2_eV_per_nm²": -10.8, "change_of_work_function_eV": {"rev-vdW-DF2": -0.95, "r²SCAN+rVV10": -1.05, "optB88-vdW": -0.9, "BEEF-vdW": -0.88}, "work_function_of_the_clean_slab_eV": {"rev-vdW-DF2": 4.25, "r²SCAN+rVV10": 4.15, "optB88-vdW": 4.21, "BEEF-vdW": 4.27}, "tilt_of_each_tail_degrees": [44, 43], "thickness_Å": 19.2, "gauche_bonds_within_the_cell's_tails": 0, "each_molecule's_bonds_to_the_face_Å": ["S–Al 2.42, S–Al 2.45", "S–Al 2.44, S–Al 2.48"], "packings_relaxed_with_the_potential": 80, "DFT's_other_packings_above_it_eV_per_molecule": [0.07, 0.09]}, {"molecules_per_nm²": 3.63, "area_per_molecule_Å²": 27.6, "molecules_in_the_cell": 1, "k_points": "8×8", "energy_of_the_equation_per_molecule_eV": {"rev-vdW-DF2": -2.72, "r²SCAN+rVV10": -2.66, "optB88-vdW": -3.33, "BEEF-vdW": -2.35}, "energy_per_area_in_rev-vdW-DF2_eV_per_nm²": -9.9, "change_of_work_function_eV": {"rev-vdW-DF2": -0.87, "r²SCAN+rVV10": -0.94, "optB88-vdW": -0.82, "BEEF-vdW": -0.79}, "work_function_of_the_clean_slab_eV": {"rev-vdW-DF2": 4.27, "r²SCAN+rVV10": 4.17, "optB88-vdW": 4.23, "BEEF-vdW": 4.29}, "tilt_of_each_tail_degrees": [49], "thickness_Å": 17.3, "gauche_bonds_within_the_cell's_tails": 0, "each_molecule's_bonds_to_the_face_Å": ["S–Al 2.44, S–Al 2.46"], "packings_relaxed_with_the_potential": 64, "DFT's_other_packings_above_it_eV_per_molecule": [0.04, 0.04]}], "between_the_densities": {"molecules_per_nm²_with_the_lowest_energy_per_molecule": {"rev-vdW-DF2": 3.63, "r²SCAN+rVV10": 3.63, "optB88-vdW": 3.63, "BEEF-vdW": 3.63}, "one_density_is_within_0.05_eV_of_the_lowest_in_every_method": true, "energy_of_each_added_molecule_eV": {"from 3.63 to 4.15 per nm²": {"rev-vdW-DF2": -1.9, "r²SCAN+rVV10": -1.8, "optB88-vdW": -2.7, "BEEF-vdW": -0.9}, "from 4.15 to 4.84 per nm²": {"rev-vdW-DF2": -2.4, "r²SCAN+rVV10": -2.4, "optB88-vdW": -3.2, "BEEF-vdW": -0.6}}, "note": "An added molecule's energy is a small difference between two layers, which magnifies their errors several times."}, "structure_of_one_layer": {"molecules_per_nm²": 4.84, "cell_Å": [[-4.23, -2.442, 0.0], [0.0, -4.885, 0.0], [0.0, 0.0, 48.0]], "atoms_Å": ["Al -2.82 -3.26 1.00 held", "Al -1.41 -4.07 3.30 held", "Al -0.00 -0.05 5.92", "Al -2.79 -3.03 8.33", "Al -1.41 -0.81 1.00 held", "Al 0.00 -1.63 3.30 held", "Al -2.79 -4.87 5.65", "Al -1.45 -0.57 8.32", "Al 0.00 -3.26 1.00 held", "Al -2.82 -1.63 3.30 held", "Al -1.45 -2.43 5.65", "Al -0.01 -3.02 7.89", "S -4.24 -3.18 10.30", "C -4.06 -1.62 11.27", "C -3.40 -1.87 12.62", "C -3.10 -0.56 13.35", "C -2.46 -0.78 14.73", "C -2.12 0.53 15.44", "C -1.49 0.33 16.81", "C -1.14 1.63 17.52", "C -0.50 1.43 18.89", "C -0.15 2.74 19.60", "C 0.48 2.54 20.97", "C 0.83 3.84 21.68", "C 1.46 3.64 23.05", "C 1.81 4.95 23.76", "C 2.44 4.74 25.14", "C 2.78 6.05 25.86", "C 3.39 5.85 27.24", "C 3.72 7.16 27.95", "C 4.30 6.95 29.35", "H -3.45 -0.92 10.67", "H -5.06 -1.17 11.37", "H -2.46 -2.43 12.47", "H -4.05 -2.52 13.24", "H -4.03 0.02 13.46", "H -2.42 0.05 12.72", "H -1.54 -1.39 14.61", "H -3.15 -1.38 15.36", "H -1.45 1.12 14.80", "H -3.04 1.13 15.55", "H -2.17 -0.27 17.45", "H -0.57 -0.29 16.71", "H -2.05 2.25 17.62", "H -0.45 2.22 16.88", "H -1.18 0.84 19.53", "H 0.42 0.82 18.78", "H -1.07 3.35 19.70", "H 0.53 3.33 18.96", "H -0.20 1.94 21.61", "H 1.40 1.93 20.86", "H 1.51 4.44 21.05", "H -0.09 4.45 21.79", "H 0.78 3.05 23.69", "H 2.38 3.03 22.95", "H 0.90 5.56 23.87", "H 2.50 5.54 23.13", "H 3.36 4.13 25.04", "H 1.76 4.14 25.77", "H 3.47 6.64 25.23", "H 1.86 6.66 25.95", "H 2.70 5.26 27.87", "H 4.32 5.24 27.15", "H 2.80 7.77 28.02", "H 4.42 7.75 27.34", "H 4.54 7.91 29.84", "H 5.23 6.36 29.31", "H 3.60 6.41 30.00"]}, "run_times": ["rev-vdW-DF2 relaxation of a molecule in VASP, with the learned potential PET-MAD-S choosing the steps, 2 runs (57 atoms): 484 to 577 s each on 32 vCPUs (AMD EPYC).", "single points of a molecule in VASP, in rev-vdW-DF2, optB88-vdW, BEEF-vdW (57 atoms): 556 s on 32 vCPUs (AMD EPYC).", "single points of a molecule in VASP, in r²SCAN+rVV10 (57 atoms): 564 s on 32 vCPUs (AMD EPYC).", "rev-vdW-DF2 relaxation of a molecule in VASP, with the learned potential PET-MAD-S choosing the steps (2 atoms): 160 s on 8 vCPUs (AMD EPYC).", "single points of a molecule in VASP, in rev-vdW-DF2, optB88-vdW, BEEF-vdW (2 atoms): 206 s on 8 vCPUs (AMD EPYC).", "single points of a molecule in VASP, in r²SCAN+rVV10 (2 atoms): 183 s on 8 vCPUs (AMD EPYC).", "search over packings with the learned potential PET-MAD-S and D3, 2 runs (68 to 72 atoms): 172 to 204 s each on 16 vCPUs (Intel Xeon).", "rev-vdW-DF2 relaxation in VASP, with the learned potential PET-MAD-S choosing the steps, 10 runs (68 to 140 atoms): 769 to 9,606 s each on 32 vCPUs (AMD EPYC, Intel Xeon).", "rev-vdW-DF2 relaxation in VASP, with the learned potential PET-MAD-S choosing the steps, 7 runs (12 to 28 atoms): 456 to 1,120 s each on 16 vCPUs (AMD EPYC, Intel Xeon).", "single points in VASP, in rev-vdW-DF2, optB88-vdW, BEEF-vdW, 4 runs (68 to 140 atoms): 985 to 2,970 s each on 32 vCPUs (AMD EPYC).", "single points in VASP, in r²SCAN+rVV10, 6 runs (12 to 140 atoms): 416 to 7,959 s each on 32 vCPUs (AMD EPYC).", "single points in VASP, in rev-vdW-DF2, with spin, 3 runs (68 to 140 atoms): 683 to 808 s each on 32 vCPUs (AMD EPYC, Intel Xeon).", "single points in VASP, in rev-vdW-DF2, optB88-vdW, BEEF-vdW, 4 runs (12 to 28 atoms): 635 to 1,233 s each on 16 vCPUs (AMD EPYC, Intel Xeon).", "search over packings with the learned potential PET-MAD-S and D3 (140 atoms): 465 s on 32 vCPUs (Intel Xeon)."]}